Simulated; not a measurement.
{"property": "cleavage", "host": "CaF2", "host_structure": "fluorite-type", "plane": "(3 1 1)", "series": ["The cleavage of fluorite-type CaF2", "The cleavage of fluorite-type crystals on (3 1 1)"], "definition": "The work of separation is the energy to part the crystal at a cut, per unit area, and so is the sum of the two new faces' energies. The rigid one moves the two sides apart with no atom relaxed, and the traction is its slope with the opening. The cut is the one with the lowest relaxed work that was found in the plane's own cell, and the lowest work also counts any wider cell that was searched. Griffith's toughness is the stress intensity at which a sharp mode-I crack on this plane releases the lowest work, by anisotropic elasticity in plane strain. It is given as a range over the directions of the crack's front. It leaves out lattice trapping and plastic flow, so a ductile metal's real toughness is far higher. The z axis is the plane's normal, so a slab's upper face is (3 1 1).", "method": "r²SCAN in VASP 6.6.1 (a patched build), on 30 atoms that are 16.4 Å thick, in a cell of 3.84 × 6.66 Å at 73°, with about 12.5 Å of vacuum once they're apart. The learned potential PET-MAD ranked 5 cuts of the plane's own cell, and searched the lowest for other forms, in 40 relaxations from shakes and bursts of heat. It searched 2 doubled cells likewise, for reconstructions and stepped cuts, in 444 more. r²SCAN then relaxed the starts that are listed, and every value and structure here is DFT's. No atom was added or removed, and a reconstruction of a longer period would be missed. Proposed forms in which a layer peels off were left out, since in a metastable crystal they begin another phase. So were clean faces on which the search's heat or hard shakes had put an atom on another element's site, or sunk one metal below another, which takes diffusion. The slab's middle, with 8 of its atoms, was held as in the crystal. The rest was relaxed on 8 k-points, and the energy is on 20 k-points, with Gaussian smearing of 0.07 eV and, where its faces differ, a dipole correction. A relaxation had that only if the slab has a gap and its two vacuum levels differ by over 1 eV. The closed cell has the same points in the plane, and its cut was opened by lengthening its third vector. All values are from plane waves to 600 eV and the PAW datasets Ca_sv_GW and F_GW_new. Stresses were corrected for the basis's Pulay stress. Moments, parallel on each face, were tried on the atoms that lose bonds, in the rigid cut and in any low slab with a gap under 0.6 eV. A magnetic state is given if it's over 4 meV lower, so where moments are just setting in, a traction can be too high by a few per cent of the peak. PBEsol and r²SCAN+rVV10 repeated the key energies, and the traction at r²SCAN's peak, as single points on its structures, strained to their own lattices, but for r²SCAN+rVV10, which is on r²SCAN's. HSE06 repeated the relaxed work on the unstrained structures and 8 k-points, with r²SCAN's change to the finer mesh added. The other functionals had the starting moments of r²SCAN's magnetic states, and tried no others. Bader's charges are from critic2. Neighbours are listed out to 2.87 Å, or to 1.22 times the nearest one's distance if that is more, and gaps are those on the k-mesh. There is no spin–orbit coupling, zero-point motion or temperature.", "known_errors": "On the cases calculated so far, the main method missed its check against published measurements, most of them taken from abstracts or at second hand: Griffith's toughness was off by 31% (0.18 MPa√m) at the median of 37 measured planes of brittle crystals, and too low in 25, and the order was right in 92% of the pairs whose measurements differ by over 30%. The plane of lowest toughness was one that is seen to cleave most readily in 36 of 47 crystals. In a sample of planes, a finer k-mesh or a thicker slab moved the work by under 1%, but by 3% where a face reconstructs deeply. Single points in a second code, our DFT code, on the same structures gave most works within 2%, and all within about 4%. With dispersion a slab still attracts its images: twice the vacuum raised such functionals' works by up to 0.013 J/m², which is 3% of a layered crystal's. A harder search of the wider cells was then added wherever a wider form competes, except in metallic elements, but such a plane may have a still lower one. The traction is that of the cut of the lowest rigid work, and on the learned potential another cut's peak is over 10% lower in 4% of planes.", "rigid_work_of_separation_J_per_m2": {"r2SCAN": 2.15, "PBEsol": 1.912, "r2SCAN+rVV10": 2.42}, "relaxed_work_of_separation_J_per_m2": {"r2SCAN": 1.679, "PBEsol": 1.44, "r2SCAN+rVV10": 1.952, "HSE06": 1.377}, "agreement_on_the_lowest_work": "The methods span 0.575 J/m², or 36% of their mean size.", "peak_traction_GPa": {"r2SCAN": 14.8, "PBEsol": 13.6, "r2SCAN+rVV10": 15.8}, "agreement_on_the_traction": "The methods span 2.2 GPa, or 15% of their mean size.", "opening_at_the_peak_r2SCAN_ang": 0.53, "Griffith_toughness_r2SCAN_MPa_sqrt_m": [0.454, 0.46], "stiffness_along_the_normal_r2SCAN_GPa": 156, "cut": {"bonds_broken_in_the_cell": "6 Ca–F of 2.35 Å, 9 F–F of 2.72 Å", "outermost_atoms": "1 F on both faces", "shape": "the sides interlock by 0.82 Å", "bonds_broken_per_nm2": 61.2, "rigid_work_per_broken_bond_r2SCAN_eV": 0.22}, "perfect_crystal_r2SCAN": {"space_group": "Fm-3m (225)", "conventional_cell_to_which_the_indices_refer": {"a_ang": 5.435}, "gap_eV": 8.04, "atoms": [{"element": "F", "neighbours_ang": "4 Ca at 2.353, 6 F at 2.717", "bader_charge_e": -0.84}, {"element": "Ca", "neighbours_ang": "8 F at 2.353", "bader_charge_e": 1.69}]}, "rigid_opening_r2SCAN": {"columns": ["opening_ang", "energy_J_per_m2", "traction_GPa", "gap_eV"], "rows": ["0 | 0.0 | 0.0 | 8.04", "0.15 | 0.07 | 8.48 | 7.87", "0.3 | 0.233 | 12.8 | 7.58", "0.45 | 0.44 | 14.6 | 7.27", "0.53 | 0.558 | 14.8 | 7.11", "0.6 | 0.661 | 14.7 | 6.97", "0.8 | 0.947 | 13.7 | 6.6", "1.05 | 1.261 | 11.4 | 6.22", "1.4 | 1.596 | 7.89 | 5.84", "1.9 | 1.883 | 3.97 | 5.6", "2.6 | 2.057 | 1.46 | 5.59", "3.6 | 2.132 | 0.33 | 5.74", "apart | 2.147 | – | 5.87"]}, "starts_on_the_coarser_mesh_r2SCAN": [{"start": "the rigid cut", "work_J_per_m2": 1.68, "ended": "as the one given"}, {"start": "a shake of the best", "work_J_per_m2": 1.68}], "relaxed_slab_r2SCAN": {"slab_gap_eV": 6.82, "ionisation_energy_of_the_highest_filled_level_which_may_be_a_surface_state_eV": 8.65, "outermost_atoms_of_either_face": [{"element": "F", "depth_ang": 0.0, "moved_outwards_ang": -0.15, "moved_sideways_ang": 0.35, "neighbours_ang": "2 Ca at 2.210, 1 F at 2.585", "bader_charge_e": -0.84}, {"element": "Ca", "depth_ang": 1.0, "moved_outwards_ang": 0.08, "moved_sideways_ang": 0.22, "neighbours_ang": "2 F at 2.210, 1 F at 2.272, 1 F at 2.357, 2 F at 2.436", "bader_charge_e": 1.69}, {"element": "F", "depth_ang": 1.51, "moved_outwards_ang": -0.03, "moved_sideways_ang": 0.11, "neighbours_ang": "1 Ca at 2.272, 2 Ca at 2.331, 1 F at 2.692, 2 F at 2.767", "bader_charge_e": -0.85}, {"element": "F", "depth_ang": 2.43, "moved_outwards_ang": -0.12, "moved_sideways_ang": 0.08, "neighbours_ang": "1 Ca at 2.232, 1 Ca at 2.253, 2 Ca at 2.436, 1 F at 2.585, 1 F at 2.622, 2 F at 2.722, 2 F at 2.767", "bader_charge_e": -0.84}], "structure": {"cell_ang": [[3.843, 0.0, 0.0], [1.922, 6.373, 0.0], [0.0, 0.0, 29.7]], "atoms_ang": ["F -1.922 3.702 6.402", "F -3.843 9.189 8.831", "Ca 1.922 -3.113 7.401", "F 0.000 1.047 7.916", "F -1.922 6.358 10.389", "Ca 3.843 -5.765 9.161", "F 1.922 -1.680 9.272", "F 0.000 3.520 11.906", "Ca 5.765 -8.676 10.702", "F 3.843 -4.645 11.216", "F 1.922 0.579 13.624", "Ca 7.686 -11.584 12.405", "F 5.765 -7.532 12.805", "F 3.843 -2.317 15.263", "Ca 9.608 -14.484 14.034", "F 7.686 -10.429 14.444", "F 5.765 -5.214 16.902", "Ca 11.529 -17.381 15.673", "F 9.608 -13.326 16.082", "F 7.686 -8.101 18.491", "Ca 13.451 -20.281 17.302", "F 11.529 -16.266 17.801", "F 9.608 -11.066 20.434", "Ca 15.372 -23.190 19.004", "F 13.451 -19.104 19.318", "F 11.529 -13.793 21.791", "Ca 17.294 -26.101 20.546", "F 15.372 -21.935 20.876", "F 13.451 -16.449 23.304", "Ca 19.216 -28.753 22.306"]}}, "run_times": ["r²SCAN relaxation of the crystal, in VASP (3 atoms): 102 s on 16 vCPUs (AMD EPYC).", "a search of cuts and their faces on the learned potential PET-MAD (30 atoms): 117 s on 16 vCPUs (Intel Xeon).", "r²SCAN relaxation of a slab, in VASP (30 atoms): 1,460 s on 16 vCPUs (Intel Xeon).", "r²SCAN relaxation of a slab, from a shake, in VASP (30 atoms): 1,778 s on 16 vCPUs (AMD EPYC).", "r²SCAN single point of the closed cell, in VASP, 2 runs (30 atoms): 94 to 241 s each on 16 vCPUs (AMD EPYC).", "r²SCAN single point of a slab, in VASP, 3 runs (30 atoms): 493 to 1,072 s each on 16 vCPUs (AMD EPYC).", "r²SCAN single point of a partly opened cut, in VASP, 11 runs (30 atoms): 229 to 485 s each on 16 vCPUs (AMD EPYC, Intel Xeon).", "PBEsol relaxation of the crystal, in VASP (3 atoms): 12 s on 16 vCPUs (AMD EPYC).", "PBEsol single point of the closed cell, in VASP (30 atoms): 171 s on 16 vCPUs (AMD EPYC).", "PBEsol single point of a slab, in VASP, 2 runs (30 atoms): 426 to 471 s each on 16 vCPUs (AMD EPYC).", "PBEsol single point of a partly opened cut, in VASP (30 atoms): 251 s on 16 vCPUs (AMD EPYC).", "r²SCAN+rVV10 single point of the closed cell, in VASP (30 atoms): 350 s on 16 vCPUs (AMD EPYC).", "r²SCAN+rVV10 single point of a slab, in VASP, 2 runs (30 atoms): 601 to 1,413 s each on 16 vCPUs (AMD EPYC, Intel Xeon).", "r²SCAN+rVV10 single point of a partly opened cut, in VASP (30 atoms): 270 s on 16 vCPUs (AMD EPYC).", "HSE06 single point of the closed cell, in VASP (30 atoms): 1,156 s on 32 vCPUs (Intel Xeon).", "HSE06 single point of a slab, in VASP (30 atoms): 1,873 s on 32 vCPUs (AMD EPYC).", "a search of faces in a wider cell on the learned potential PET-MAD, 2 runs (60 atoms): 1,314 to 1,522 s each on 16 vCPUs (AMD EPYC).", "r²SCAN phonons and stiffness of the unstrained crystal, in VASP (24 atoms): 452 s on 32 vCPUs (AMD EPYC)."]}